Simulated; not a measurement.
{"formula": "Ba3As2S7", "space_group": "C2/c", "property": "effective masses", "method": {"name": "r²SCAN+rVV10 without spin–orbit coupling or phonons, as the bare bands' conductivity masses, averaged over each edge's carriers at 300 K", "program": "The DFT code and BoltzTraP2 26.3.1", "known_error": "We have no test on bands as narrow as its holes', whose masses depend strongly on the functional, and whose real carriers often hop as small polarons, while in our tests the electrons' masses of 12 semiconductors were 8% off HSE06's."}, "notes": ["A carrier's mass is the harmonic mean over directions.", "The distance to the next band is the least at one k-point, among the states within 0.1 eV of the edge.", "A density-of-states mass gives the effective density of states at 300 K, and can lie under the conductivity mass where a band isn't parabolic.", "Coordinates of k are in the reciprocal axes of the conventional cell.", "The remaining notes are on the crystal's structure and ground state.", "The gap in r²SCAN+rVV10 is typically 20 to 30% too narrow, by our tests."], "values": {"electron_mass_mₑ": 2.3, "electron_masses_by_direction_mₑ": {"at 20° from [10−1]": 1.4, "along b": 2.9, "along [101]": 4.8}, "electron_density_of_states_mass_mₑ": 3.7, "effective_density_of_conduction_states_at_300_K_per_cm3": 1.8e+20, "conduction_bottom_at": "near k = (0.49, 0, −0.31)", "distance_to_the_next_conduction_band_eV": 0.0, "hole_mass_mₑ": 15, "hole_masses_by_direction_mₑ": {"along b": 14, "at 10° from a": 14, "at 10° from the normal to the ab plane": 17}, "hole_density_of_states_mass_mₑ": 11, "effective_density_of_valence_states_at_300_K_per_cm3": 8.7e+20, "valence_top_at": "near k = (0.17, 0, 0.39)", "distance_to_the_next_valence_band_eV": 0.0}, "structure": {"cell": {"a": 18.323, "b": 12.146, "c": 13.07, "beta": 110.54}, "sites": [["Ba", "8f", 0.0964, 0.0055, 0.1698], ["Ba", "8f", 0.109, 0.495, 0.6811], ["Ba", "8f", 0.1309, 0.2594, 0.4415], ["As", "8f", 0.0779, 0.2886, 0.9143], ["As", "8f", 0.2206, 0.0168, 0.9831], ["S", "8f", 0.046, 0.25, 0.6179], ["S", "8f", 0.0544, 0.2592, 0.1788], ["S", "8f", 0.0756, 0.4749, 0.9136], ["S", "8f", 0.0875, -0.0024, 0.414], ["S", "8f", 0.1381, 0.2558, 0.1058], ["S", "8f", 0.2428, 0.0974, 0.6277], ["S", "8f", 0.2442, 0.1012, 0.3643]], "relaxed_in": "r²SCAN+rVV10", "starting_structure": "a guess, made by putting other elements into another crystal's structure, and relaxing or resizing it with learned potentials"}, "ground_state": {"method": "r²SCAN+rVV10", "program": "dft", "energy_above_hull_meV_per_atom": 7, "magnetic_order": "none"}, "run_times": {"this_property": ["r²SCAN+rVV10 single point with band energies, 7 runs (48 atoms, 9 k-points): from 9 s (bands at 1 k-point) to 3.9 min (bands at 320 k-points) on 16 vCPUs (AMD EPYC), summing to 15 min.", "BoltzTraP2, band interpolation and Boltzmann transport (48 atoms, 16 bands, 637 irreducible k-points): 11 s on 4 vCPUs (AMD EPYC).", "Together these used 4.0 vCPU-hours."]}}